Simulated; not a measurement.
{"material": "Pnnm CrB₄(001) on Fm-3m PbS(110)", "family": "metals on semiconductors and insulators", "design": {"substrate": "PbS", "film": "CrB4", "fit": 1}, "method": "One abrupt interface between two stoichiometric slabs in vacuum, at 0 K, with the film strained to the substrate. Indices are on the axes of each space group's standard setting. Each crystal was relaxed beforehand in r²SCAN+rVV10 in VASP. The learned potential PET-MAD ranked its faces and endings, and with D3 chose the arrangement, and but for magnetic metals and some other magnets set the film's thinning and inner displacements and each slab's far face, which DFT holds as they are. r²SCAN+rVV10 in our DFT code (PAW, 480 eV, dipole correction) relaxed up to 6 Å on each side of the interface, and the same atoms of each slab alone, for up to three pairs of endings. The values are those of the pair with the highest work of separation less the cost of its two cuts, which is the potential's less what the bare slabs gain in DFT. Band edges are those of the unstrained bulk crystals in HSE06, plus any spin–orbit shift, lined up by the atoms' potentials in each slab's middle, and followed to the interface along any field there. The spin–orbit shifts of PbS are HSE06's own, on that build. They're how far the whole zone's edges move, against the mean potential, when the coupling is turned on.", "check_against_measurements": {"summary": "The barriers were compared with published measurements on 249 pairs, whatever face was measured and with a pair's two barriers related by its measured gap, and were 0.45 eV off for electrons and 0.53 for holes (root mean square), with the largest misses on wide gaps. Their differences between two substrates under one metal beat predicting none, though for electrons only narrowly without the gaps of over 5 eV, but those between two metals on one substrate didn't: they were 0.44 eV off against 0.38, though 70% of those measured at 0.2 eV or more had the right sign. The works were compared with those of 62 pairs, mostly from liquid drops on ceramics or glass and then raised by 28% (the median by which the solid metals' calculated surface energies exceed their liquids' measured surface tensions), and were 0.76 J/m² too high on average, most of all on nitrides, SiC and diamond, and their differences were worse than predicting none (1.04 against 0.54 J/m²). The dipole is unchecked. Where two metals' barriers were calculated to differ by 0.65 eV or more, the measured difference was typically a third of that, so a ranking of metals is the calculation's, and may not hold in real contacts. The 25 electron barriers that were calculated at 0.6 eV or less, with 1.5 eV or more for holes, were 0.5 eV too low on average. About a fifth of the library was added after this comparison: most of its magnets, ordered alloys and semimetals, every crystal of over 24 atoms, and those with Pr, Nd or a noble gas. Eleven electron barriers with those metals, seven of them Cr's, were then 0.77 eV off, or 0.43 without Cr on BN, which was 2.2 eV too low. Three more were stopped unfinished.", "properties": {"electron barrier": {"bar": "missed, with an error in a change of substrate of 0.63 eV, against a bar of 0.40 and 1.31 for predicting no change", "least_change_taken_as_resolved": "0.65 eV"}, "hole barrier": {"bar": "missed, with an error in a change of substrate of 0.80 eV, against a bar of 0.40 and 1.71 for predicting no change", "least_change_taken_as_resolved": "0.8 eV"}}, "failed": {"a barrier's change between two metals on one substrate": "an error of 0.44 eV, against a bar of 0.40 and 0.38 for predicting no change", "work of separation": "an error in a change of 1.04 J/m², against a bar of 0.45 and 0.54 for predicting no change"}}, "known_limit": "Against measurements of liquid metals on crystals with a gap, this method's works of separation did worse than predicting no change. They are those of ideal, clean faces, and can be many times the measured ones, above all on diamond, SiC and nitrides. Our DFT code often warns that a k-mesh, which is shifted off Γ, lacks the crystal's symmetry. For 107 bulk crystals with that warning, the HSE06 gaps were within 0.1 eV of VASP's. Its effect on the slabs is untested.", "warnings": ["Nothing tests how far the two crystals would react in time, or whether this interface could be grown. Other faces, endings or oxygen contents can give very different values."], "caution": "Some of these results are doubtful; see the notes after them.", "substrate": {"formula": "PbS", "space_group": "Fm-3m", "lattice_lengths_A": [5.944, 5.944, 5.944], "face": "(110)", "cells_in_the_ending": 1, "outer_planes_before_relaxing": "PbS, PbS at 2.1 Å", "on_the_relaxed_bare_face": "each element's outermost atom lies at a depth of 0.0 Å for Pb and 0.1 Å for S", "hse06_gap_eV": 0.3, "r2scan_rvv10_gap_without_spin_orbit_coupling_eV": 0.59, "spin_orbit_coupling_included": true, "bare_ionisation_energy_eV": 4.57, "bare_electron_affinity_eV": 4.27}, "film": {"formula": "CrB4", "space_group": "Pnnm", "lattice_lengths_A": [4.706, 5.452, 2.845], "face": "(001)", "cells_in_the_ending": 1, "outer_planes_before_relaxing": "CrB₄, CrB₄ at 1.4 Å, CrB₄ at 2.8 Å", "on_the_relaxed_bare_face": "each element's outermost atom lies at a depth of 0.0 Å for B and 0.1 Å for Cr", "note": "The lattice lengths are the unstrained crystal's, and the bare levels the strained film's.", "bare_work_function_eV": 4.87}, "fit": "4 cells of CrB₄(001) on 4 of PbS(110), with [110] along [1-1-2], in 99.9 Å² and 228 atoms; the film is strained by +1.3% and −3.9% in the plane and +1.1% along its normal", "values": {"electron_barrier_eV": null, "hole_barrier_eV": null, "work_of_separation_J_per_m2": 1.49, "shortest_distance_across_A": 1.91, "interface_dipole_eV": null}, "standard_errors": {"electron_barrier_eV": null, "hole_barrier_eV": null, "interface_dipole_eV": null}, "definitions": {"electron_barrier_eV": "The substrate's conduction edge less the Fermi level.", "hole_barrier_eV": "The Fermi level less the substrate's valence edge.", "work_of_separation_J_per_m2": "The energy to part the interface into two relaxed slabs, with the film still strained.", "shortest_distance_across_A": "The shortest distance between an atom of the substrate and one of the film.", "interface_dipole_eV": "How far joining raises the film's levels against the substrate's, from where a common vacuum level puts them.", "standard_errors": "Rough allowances for tied endings, a field in a slab, charge in r²SCAN's bands or a semimetal's gap on the k-mesh. They aren't statistical, and leave out the method's own error."}, "search": ["the learned potential PET-MAD, with D3's dispersion, relaxed 32 placings, and has a work of separation of 1.49 J/m² for this one", "PbS ends, before relaxing and in one cell of its face, in PbS, PbS at 2.1 Å", "CrB₄ ends, before relaxing and in one cell of its face, in CrB₄, CrB₄ at 1.4 Å, CrB₄ at 2.8 Å"], "other_endings": [], "bonding": "shortest distance across 1.91 Å (B–S, the film's atom first); contacts within 1.17 times their covalent radii and 0.7 Å of both atoms' shortest: B–S 3.0 per nm² at 1.91–1.93 Å, Cr–S 3.0 per nm² at 2.33–2.50 Å, B–Pb 3.0 per nm² at 2.48–2.62 Å, Cr–Pb 2.0 per nm² at 2.72 Å", "structure": {"cell_A": [[4.203, 5.944, 0.0], [-12.61, 5.944, 0.0], [0.0, 0.0, 46.08]], "symbols": "Pb S Pb S Pb S Pb S Pb S Pb S Pb S Pb S Pb S Pb S Pb S Pb S Pb S Pb S Pb S Pb S Pb S Pb S Pb S Pb S Pb S Pb S Pb S Pb S Pb S Pb S Pb S Pb S Pb S Pb S Pb S Pb S Pb S Pb S Pb S Pb S Pb S Pb S Pb S Pb S Pb S Pb S Pb S Pb S Cr B B B B Cr B B B B Cr B B B B Cr B B B B Cr B B B B Cr B B B B Cr B B B B Cr B B B B Cr B B B B Cr B B B B Cr B B B B Cr B B B B Cr B B B B Cr B B B B Cr B B B B Cr B B B B Cr B B B B Cr B B B B Cr B B B B Cr B B B B Cr B B B B Cr B B B B Cr B B B B Cr B B B B Cr B B B B Cr B B B B Cr B B B B Cr B B B B", "substrate_atoms": 88, "positions_from_the_learned_potential_A": [[-8.41, 6.17, 7.12], [-8.41, 8.83, 7.2], [-6.31, 8.96, 9.04], [-6.3, 5.98, 8.97], [-8.41, 6.03, 11.34], [-8.4, 8.81, 11.37], [-6.3, 8.92, 13.37], [-6.3, 5.94, 13.37], [-8.41, 5.94, 15.47], [-8.41, 8.92, 15.47], [-6.3, 8.92, 17.57], [-6.3, 5.94, 17.57], [-8.41, 5.94, 19.67], [-8.41, 8.92, 19.67], [-6.3, 8.92, 21.77], [-6.3, 5.94, 21.77], [-8.43, 5.91, 23.91], [-8.42, 8.9, 23.87], [-6.38, 8.88, 25.9], [-6.32, 5.97, 25.88], [-8.78, 6.07, 28.47], [-8.41, 8.7, 27.59], [-4.2, 6.17, 7.12], [-4.21, 8.83, 7.2], [-6.31, 3.02, 9.04], [-2.1, 5.98, 8.97], [-4.2, 6.03, 11.34], [-4.2, 8.81, 11.37], [-6.3, 2.97, 13.37], [-2.1, 5.94, 13.37], [-4.2, 5.94, 15.47], [-4.2, 8.92, 15.47], [-6.3, 2.97, 17.57], [-2.1, 5.94, 17.57], [-4.2, 5.94, 19.67], [-4.2, 8.92, 19.67], [-6.3, 2.97, 21.77], [-2.1, 5.94, 21.77], [-4.17, 5.93, 23.97], [-3.96, 8.89, 23.94], [-2.16, 8.87, 26.06], [-2.29, 6.01, 26.22], [-4.54, 5.94, 28.04], [-4.6, 8.56, 28.68], [0.0, 0.22, 7.12], [-0.0, 2.88, 7.2], [2.1, 3.02, 9.04], [-10.51, 5.98, 8.97], [-0.0, 0.08, 11.34], [0.0, 2.87, 11.37], [2.1, 2.97, 13.37], [-10.51, 5.94, 13.37], [0.0, 0.0, 15.47], [0.0, 2.97, 15.47], [-10.51, 8.92, 17.57], [-10.51, 5.94, 17.57], [0.0, 0.0, 19.67], [0.0, 2.97, 19.67], [2.1, 2.97, 21.77], [-10.51, 5.94, 21.77], [-0.01, 0.05, 23.95], [-0.19, 3.0, 23.88], [-10.46, 8.82, 25.93], [-10.51, 5.96, 25.86], [-7.95, 11.3, 28.5], [0.49, 2.82, 28.76], [0.0, 6.17, 7.12], [-4.21, 2.88, 7.2], [-2.1, 3.02, 9.04], [2.1, 5.98, 8.97], [-0.0, 6.03, 11.34], [-4.2, 2.87, 11.37], [-2.1, 2.97, 13.37], [2.1, 5.94, 13.37], [0.0, 5.94, 15.47], [-4.2, 2.97, 15.47], [-2.1, 2.97, 17.57], [2.1, 5.94, 17.57], [0.0, 5.94, 19.67], [-4.2, 2.97, 19.67], [-2.1, 2.97, 21.77], [2.1, 5.94, 21.77], [0.03, 5.93, 23.97], [-4.19, 2.95, 24.26], [-2.04, 2.89, 26.12], [2.16, 6.0, 25.91], [0.3, 5.44, 28.1], [-3.63, 3.05, 29.14], [0.58, 6.4, 38.93], [-1.27, 5.2, 38.87], [-1.76, 1.65, 38.87], [-2.74, 4.44, 38.96], [-0.3, 2.41, 38.95], [-1.52, 3.43, 37.59], [0.57, 3.24, 37.68], [-3.61, 3.61, 37.68], [-2.97, 1.94, 37.65], [-0.07, 4.91, 37.65], [0.58, 6.4, 36.2], [-1.2, 5.14, 36.2], [-1.84, 1.72, 36.2], [-2.76, 4.37, 36.19], [-0.28, 2.49, 36.19], [-1.52, 3.43, 34.78], [0.59, 3.24, 34.78], [-3.63, 3.62, 34.78], [-2.94, 1.93, 34.78], [-0.1, 4.92, 34.78], [0.58, 6.4, 33.36], [-1.18, 5.14, 33.34], [-1.83, 1.72, 33.37], [-2.75, 4.39, 33.36], [-0.28, 2.5, 33.35], [-1.5, 3.44, 31.98], [0.57, 3.23, 31.88], [-3.59, 3.66, 31.95], [-2.97, 1.98, 31.96], [-0.08, 4.95, 31.84], [0.59, 6.56, 30.53], [-1.25, 5.15, 30.56], [-1.75, 1.71, 30.75], [-2.68, 4.21, 30.36], [-0.3, 2.5, 30.46], [-5.72, 9.37, 38.93], [-7.58, 8.17, 38.87], [-8.07, 4.63, 38.87], [-9.04, 7.41, 38.96], [-6.6, 5.38, 38.95], [-7.83, 6.4, 37.59], [-5.73, 6.22, 37.68], [-9.92, 6.58, 37.68], [-9.27, 4.92, 37.65], [-6.38, 7.88, 37.65], [-5.72, 9.37, 36.2], [-7.51, 8.11, 36.2], [-8.14, 4.69, 36.2], [-9.06, 7.34, 36.19], [-6.59, 5.46, 36.19], [-7.83, 6.4, 34.78], [-5.71, 6.21, 34.78], [-9.94, 6.59, 34.78], [-9.24, 4.9, 34.78], [-6.41, 7.89, 34.78], [-5.72, 9.36, 33.35], [-7.49, 8.11, 33.35], [-8.14, 4.68, 33.36], [-9.06, 7.35, 33.37], [-6.58, 5.46, 33.36], [-7.81, 6.39, 31.97], [-5.71, 6.19, 31.86], [-9.91, 6.6, 31.91], [-9.27, 4.91, 31.92], [-6.35, 7.88, 31.88], [-5.73, 9.41, 30.55], [-7.56, 8.16, 30.69], [-8.08, 4.61, 30.69], [-9.05, 7.41, 30.58], [-6.58, 5.33, 30.62], [-4.67, 4.91, 38.93], [-6.53, 3.71, 38.87], [-2.81, 6.11, 38.87], [-3.79, 8.9, 38.96], [-1.35, 6.87, 38.95], [-2.57, 7.88, 37.59], [-0.48, 7.7, 37.68], [-4.66, 8.07, 37.68], [-4.02, 6.4, 37.65], [-5.33, 3.42, 37.65], [-4.67, 4.91, 36.2], [-6.46, 3.65, 36.2], [-2.89, 6.18, 36.2], [-3.81, 8.82, 36.19], [-1.33, 6.95, 36.19], [-2.57, 7.88, 34.78], [-0.46, 7.69, 34.78], [-4.68, 8.07, 34.78], [-3.99, 6.39, 34.78], [-5.36, 3.43, 34.78], [-4.67, 4.91, 33.36], [-6.46, 3.65, 33.35], [-2.91, 6.18, 33.35], [-3.81, 8.8, 33.34], [-1.34, 6.93, 33.37], [-2.58, 7.85, 31.95], [-0.5, 7.67, 31.92], [-4.66, 8.07, 31.85], [-4.01, 6.35, 31.85], [-5.33, 3.4, 31.93], [-4.66, 4.79, 30.53], [-6.52, 3.66, 30.68], [-2.84, 6.01, 30.62], [-3.78, 8.81, 30.4], [-1.38, 6.82, 30.65], [-10.98, 7.88, 38.93], [-0.22, 0.74, 38.87], [-9.12, 9.08, 38.87], [2.52, 5.93, 38.96], [-7.65, 9.84, 38.95], [-8.88, 10.86, 37.59], [-6.78, 10.67, 37.68], [1.64, 5.09, 37.68], [2.29, 3.43, 37.65], [-11.63, 6.4, 37.65], [-10.98, 7.89, 36.2], [-0.15, 0.68, 36.2], [-9.19, 9.15, 36.2], [2.5, 5.85, 36.19], [-7.64, 9.92, 36.19], [-8.88, 10.86, 34.78], [-6.76, 10.67, 34.78], [1.62, 5.1, 34.78], [2.32, 3.42, 34.78], [-11.66, 6.41, 34.78], [-10.98, 7.89, 33.36], [-0.15, 0.69, 33.37], [-9.21, 9.15, 33.35], [2.49, 5.85, 33.35], [-7.64, 9.91, 33.37], [-8.88, 10.87, 31.97], [-6.78, 10.66, 31.91], [1.63, 5.15, 31.84], [2.26, 3.45, 31.89], [-11.62, 6.4, 31.93], [-10.96, 7.85, 30.56], [-0.2, 0.76, 30.7], [-9.14, 9.1, 30.7], [2.5, 5.97, 30.55], [-7.65, 9.86, 30.58]], "relaxed_positions_A": [[-8.41, 6.17, 7.12], [-8.41, 8.83, 7.2], [-6.31, 8.96, 9.04], [-6.3, 5.98, 8.97], [-8.41, 6.03, 11.34], [-8.4, 8.81, 11.37], [-6.3, 8.92, 13.37], [-6.3, 5.94, 13.37], [-8.41, 5.94, 15.47], [-8.41, 8.92, 15.47], [-6.3, 8.92, 17.57], [-6.3, 5.94, 17.57], [-8.41, 5.94, 19.67], [-8.41, 8.92, 19.67], [-6.3, 8.92, 21.77], [-6.3, 5.94, 21.77], [-8.42, 5.92, 23.86], [-8.41, 8.93, 23.82], [-6.4, 8.91, 25.85], [-6.33, 5.97, 25.88], [-8.53, 6.09, 28.34], [-8.5, 8.86, 27.51], [-4.2, 6.17, 7.12], [-4.21, 8.83, 7.2], [-6.31, 3.02, 9.04], [-2.1, 5.98, 8.97], [-4.2, 6.03, 11.34], [-4.2, 8.81, 11.37], [-6.3, 2.97, 13.37], [-2.1, 5.94, 13.37], [-4.2, 5.94, 15.47], [-4.2, 8.92, 15.47], [-6.3, 2.97, 17.57], [-2.1, 5.94, 17.57], [-4.2, 5.94, 19.67], [-4.2, 8.92, 19.67], [-6.3, 2.97, 21.77], [-2.1, 5.94, 21.77], [-4.18, 5.92, 23.93], [-4.0, 8.92, 23.92], [-2.15, 8.89, 26.0], [-2.47, 6.02, 26.22], [-4.56, 6.01, 27.99], [-4.49, 8.6, 28.48], [0.0, 0.22, 7.12], [-0.0, 2.88, 7.2], [2.1, 3.02, 9.04], [-10.51, 5.98, 8.97], [-0.0, 0.08, 11.34], [0.0, 2.87, 11.37], [2.1, 2.97, 13.37], [-10.51, 5.94, 13.37], [0.0, 0.0, 15.47], [0.0, 2.97, 15.47], [-10.51, 8.92, 17.57], [-10.51, 5.94, 17.57], [0.0, 0.0, 19.67], [0.0, 2.97, 19.67], [2.1, 2.97, 21.77], [-10.51, 5.94, 21.77], [0.02, 0.07, 23.95], [-0.15, 3.01, 23.8], [-10.53, 8.92, 25.87], [-10.46, 5.96, 25.94], [-7.84, 11.4, 28.38], [0.58, 2.72, 28.59], [0.0, 6.17, 7.12], [-4.21, 2.88, 7.2], [-2.1, 3.02, 9.04], [2.1, 5.98, 8.97], [-0.0, 6.03, 11.34], [-4.2, 2.87, 11.37], [-2.1, 2.97, 13.37], [2.1, 5.94, 13.37], [0.0, 5.94, 15.47], [-4.2, 2.97, 15.47], [-2.1, 2.97, 17.57], [2.1, 5.94, 17.57], [0.0, 5.94, 19.67], [-4.2, 2.97, 19.67], [-2.1, 2.97, 21.77], [2.1, 5.94, 21.77], [0.12, 5.95, 23.94], [-4.16, 2.96, 24.21], [-2.0, 2.93, 26.14], [2.22, 6.02, 25.88], [0.13, 5.32, 27.99], [-3.59, 3.0, 28.94], [0.63, 6.34, 38.78], [-1.22, 5.14, 38.72], [-1.72, 1.6, 38.72], [-2.69, 4.39, 38.81], [-0.25, 2.36, 38.8], [-1.47, 3.37, 37.44], [0.62, 3.19, 37.53], [-3.56, 3.55, 37.53], [-2.92, 1.89, 37.5], [-0.02, 4.86, 37.5], [0.63, 6.35, 36.05], [-1.16, 5.08, 36.05], [-1.79, 1.66, 36.05], [-2.71, 4.31, 36.04], [-0.24, 2.43, 36.04], [-1.47, 3.37, 34.63], [0.64, 3.18, 34.63], [-3.58, 3.56, 34.63], [-2.89, 1.88, 34.63], [-0.05, 4.87, 34.63], [0.63, 6.34, 33.2], [-1.14, 5.07, 33.18], [-1.78, 1.67, 33.21], [-2.7, 4.32, 33.19], [-0.23, 2.45, 33.19], [-1.47, 3.38, 31.8], [0.62, 3.21, 31.72], [-3.57, 3.57, 31.8], [-2.91, 1.91, 31.8], [-0.06, 4.9, 31.68], [0.65, 6.48, 30.39], [-1.21, 5.09, 30.31], [-1.72, 1.65, 30.53], [-2.63, 4.17, 30.11], [-0.25, 2.45, 30.29], [-5.67, 9.32, 38.78], [-7.53, 8.12, 38.72], [-8.02, 4.57, 38.72], [-9.0, 7.36, 38.81], [-6.56, 5.33, 38.8], [-7.78, 6.34, 37.44], [-5.69, 6.16, 37.53], [-9.87, 6.53, 37.53], [-9.22, 4.86, 37.5], [-6.33, 7.83, 37.5], [-5.68, 9.32, 36.05], [-7.46, 8.05, 36.05], [-8.09, 4.64, 36.05], [-9.01, 7.28, 36.04], [-6.54, 5.41, 36.04], [-7.78, 6.34, 34.63], [-5.66, 6.15, 34.63], [-9.89, 6.53, 34.63], [-9.19, 4.85, 34.63], [-6.36, 7.84, 34.63], [-5.67, 9.31, 33.19], [-7.44, 8.04, 33.19], [-8.09, 4.63, 33.21], [-9.01, 7.28, 33.2], [-6.53, 5.41, 33.2], [-7.76, 6.33, 31.78], [-5.66, 6.15, 31.7], [-9.87, 6.52, 31.76], [-9.22, 4.85, 31.76], [-6.32, 7.82, 31.73], [-5.68, 9.35, 30.4], [-7.51, 8.09, 30.49], [-8.01, 4.55, 30.53], [-9.01, 7.35, 30.42], [-6.53, 5.29, 30.4], [-4.62, 4.86, 38.78], [-6.48, 3.66, 38.72], [-2.77, 6.06, 38.72], [-3.74, 8.84, 38.81], [-1.3, 6.82, 38.8], [-2.52, 7.83, 37.44], [-0.43, 7.65, 37.53], [-4.61, 8.01, 37.53], [-3.97, 6.35, 37.5], [-5.28, 3.37, 37.5], [-4.63, 4.86, 36.05], [-6.41, 3.6, 36.05], [-2.84, 6.12, 36.05], [-3.76, 8.77, 36.04], [-1.29, 6.89, 36.04], [-2.52, 7.83, 34.63], [-0.41, 7.64, 34.63], [-4.63, 8.02, 34.63], [-3.94, 6.34, 34.63], [-5.31, 3.38, 34.63], [-4.62, 4.86, 33.2], [-6.42, 3.59, 33.2], [-2.86, 6.13, 33.2], [-3.77, 8.75, 33.18], [-1.29, 6.88, 33.2], [-2.53, 7.81, 31.75], [-0.41, 7.65, 31.78], [-4.62, 8.0, 31.68], [-3.97, 6.3, 31.71], [-5.28, 3.35, 31.78], [-4.6, 4.76, 30.4], [-6.48, 3.62, 30.54], [-2.77, 5.93, 30.5], [-3.74, 8.76, 30.26], [-1.31, 6.74, 30.56], [-10.93, 7.83, 38.78], [-0.17, 0.69, 38.72], [-9.07, 9.03, 38.72], [2.56, 5.87, 38.81], [-7.61, 9.79, 38.8], [-8.83, 10.8, 37.44], [-6.74, 10.62, 37.53], [1.69, 5.04, 37.53], [2.33, 3.37, 37.5], [-11.58, 6.34, 37.5], [-10.93, 7.83, 36.05], [-0.11, 0.62, 36.05], [-9.14, 9.09, 36.05], [2.55, 5.8, 36.04], [-7.59, 9.86, 36.04], [-8.83, 10.8, 34.63], [-6.72, 10.61, 34.63], [1.67, 5.05, 34.63], [2.36, 3.36, 34.63], [-11.61, 6.35, 34.63], [-10.93, 7.84, 33.21], [-0.11, 0.63, 33.21], [-9.15, 9.1, 33.19], [2.54, 5.79, 33.19], [-7.59, 9.87, 33.2], [-8.84, 10.82, 31.74], [-6.71, 10.63, 31.75], [1.64, 5.06, 31.66], [2.31, 3.4, 31.74], [-11.57, 6.35, 31.78], [-10.93, 7.82, 30.46], [-0.17, 0.72, 30.56], [-9.07, 9.03, 30.56], [2.54, 5.91, 30.33], [-7.58, 9.8, 30.44]], "largest_force_eV_per_A": 0.046}, "notes_on_the_results": {"warnings": ["Spin–orbit coupling may close or invert PbS's gap, so its edges may be out by a few tenths of an eV.", "The Fermi level has reached r²SCAN's own conduction band, whose carriers hold it back, so the barriers are less sure. The edges are read just behind the relaxed atoms.", "The comparison with measurements had no search of the whole zone, and took every spin–orbit shift from r²SCAN, so it doesn't test how the edges of PbS are found here."], "why_null": "Values of electron_barrier_eV, hole_barrier_eV and interface_dipole_eV that aren't known to be sound are left out."}, "run_times": ["structure search with the learned potential PET-MAD and D3 (228 atoms): 581 s on 16 vCPUs (AMD EPYC).", "r²SCAN+rVV10 potentials and edges of a bulk crystal in our DFT code (2 atoms): 5 s on 16 vCPUs (AMD EPYC).", "HSE06 band edges of a bulk crystal in our DFT code (2 atoms): 8 s on 16 vCPUs (AMD EPYC).", "r²SCAN+rVV10 relaxation of a slab in our DFT code, 3 runs (88 to 228 atoms): 59 to 1,287 s each on 16 vCPUs (AMD EPYC, Intel Xeon).", "r²SCAN+rVV10 single point of a slab in our DFT code, 3 runs (88 to 228 atoms): 90 to 410 s each on 16 vCPUs (AMD EPYC, Intel Xeon).", "HSE06 band edges of PbS, at listed points and over the zone, in our DFT code (2 atoms): 9 s on 16 vCPUs (AMD EPYC).", "HSE06 band edges of PbS over the zone, without and with spin–orbit coupling, each started from r²SCAN, in our DFT code (2 atoms): 54 s on 16 vCPUs (Intel Xeon)."]}